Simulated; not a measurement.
{"material": "Amm2 BaTiO₃(010) on F-43m GaP(110)", "family": "junctions of semiconductors and insulators", "design": {"substrate": "GaP", "film": "BaTiO3 Amm2", "fit": 1}, "method": "One abrupt interface between two stoichiometric slabs in vacuum, at 0 K, with the film strained to the substrate. Indices are on the axes of each space group's standard setting. Each crystal was relaxed beforehand in r²SCAN+rVV10 in VASP. The learned potential PET-MAD ranked its faces and endings, and with D3 chose the arrangement, and but for magnetic metals and some other magnets set the film's thinning and inner displacements and each slab's far face, which DFT holds as they are. r²SCAN+rVV10 in our DFT code (PAW, 480 eV, dipole correction) relaxed up to 6 Å on each side of the interface, and the same atoms of each slab alone, for up to three pairs of endings. The values are those of the pair with the highest work of separation less the cost of its two cuts, which is the potential's less what the bare slabs gain in DFT. Band edges are those of the unstrained bulk crystals in HSE06, plus any spin–orbit shift from r²SCAN in VASP, lined up by the atoms' potentials in each slab's middle, and followed to the interface along any field there.", "check_against_measurements": {"summary": "The valence offsets were compared with published measurements on 103 pairs, whatever face was measured, and the conduction offsets on 40, many of them derived from measured gaps. They were 0.91 and 0.93 eV off (root mean square). Half of the valence offsets were within 0.38 eV, but 19 missed by over 1 eV, and the worst by 3.9 eV. Sorted afterwards, those with a face that is said to be made neutral by a partly filled plane, or with a warning of a field, did no better than predicting no change, and those with a gap of over 6 eV were about 1.2 eV off. The work and the dipole are unchecked. About a fifth of the library was added after this comparison: most of its magnets, ordered alloys and semimetals, every crystal of over 24 atoms, and those with Pr, Nd or a noble gas.", "properties": {"valence offset": {"bar": "missed, with a mean error in a change of 0.92 eV, against a bar of 0.35 and 1.76 for predicting no change", "least_change_taken_as_resolved": "0.95 eV"}, "conduction offset": {"bar": "missed, with a mean error in a change of 0.70 eV, against a bar of 0.35 and 1.42 for predicting no change", "least_change_taken_as_resolved": "0.95 eV"}}}, "known_limit": "Our DFT code often warns that a k-mesh, which is shifted off Γ, lacks the crystal's symmetry. For 107 bulk crystals with that warning, the HSE06 gaps were within 0.1 eV of VASP's. Its effect on the slabs is untested.", "warnings": ["Nothing tests how far the two crystals would react in time, or whether this interface could be grown. Other faces, endings or oxygen contents can give very different values."], "caution": "Some of these results are doubtful; see the notes after them.", "substrate": {"formula": "GaP", "space_group": "F-43m", "lattice_lengths_A": [5.434, 5.434, 5.434], "face": "(110)", "cells_in_the_ending": 1, "outer_planes_before_relaxing": "GaP, GaP at 1.9 Å", "on_the_relaxed_bare_face": "each element's outermost atom lies at a depth of 0.0 Å for P and 0.6 Å for Ga", "hse06_gap_eV": 2.21, "r2scan_rvv10_gap_without_spin_orbit_coupling_eV": 1.79, "spin_orbit_coupling_included": true, "bare_ionisation_energy_eV": 5.75, "bare_electron_affinity_eV": 3.54}, "film": {"formula": "BaTiO3", "space_group": "Amm2", "lattice_lengths_A": [3.972, 5.668, 5.683], "face": "(010)", "cells_in_the_ending": 1, "outer_planes_before_relaxing": "O, BaTiO at 1.4 Å, O₂ at 2.8 Å (the cut goes through a plane of O₂, and leaves it partly filled, with O)", "on_the_relaxed_bare_face": "each element's outermost atom lies at a depth of 0.0 Å for O, 1.1 Å for Ba and 1.3 Å for Ti", "note": "The lattice lengths are the unstrained crystal's, and the bare levels the strained film's.", "hse06_gap_eV": 3.52, "r2scan_rvv10_gap_without_spin_orbit_coupling_eV": 2.44, "spin_orbit_coupling_included": true, "bare_ionisation_energy_eV": 7.14, "bare_electron_affinity_eV": 3.62}, "fit": "1 cell of BaTiO₃(010) on 1 of GaP(110), with [100] along [1-10], in 20.9 Å² and 55 atoms; the film is strained by −3.2% and −4.4% in the plane and +2.2% along its normal", "values": {"valence_offset_eV": -3.19, "conduction_offset_eV": -1.89, "work_of_separation_J_per_m2": 1.29, "shortest_distance_across_A": 1.97, "interface_dipole_eV": -1.81, "alignment": "staggered (type II), with the lower conduction edge in BaTiO₃ and the higher valence edge in GaP"}, "standard_errors": {"valence_offset_eV": 0.2, "conduction_offset_eV": 0.2, "interface_dipole_eV": 0.2}, "definitions": {"valence_offset_eV": "The film's valence edge less the substrate's.", "conduction_offset_eV": "The film's conduction edge less the substrate's.", "work_of_separation_J_per_m2": "The energy to part the interface into two relaxed slabs, with the film still strained.", "shortest_distance_across_A": "The shortest distance between an atom of the substrate and one of the film.", "interface_dipole_eV": "How far joining raises the film's levels against the substrate's, from where a common vacuum level puts them.", "standard_errors": "Rough allowances for tied endings, a field in a slab, charge in r²SCAN's bands or a semimetal's gap on the k-mesh. They aren't statistical, and leave out the method's own error."}, "search": ["the learned potential PET-MAD, with D3's dispersion, relaxed 32 placings, and has a work of separation of 1.39 J/m² for this one", "GaP ends, before relaxing and in one cell of its face, in GaP, GaP at 1.9 Å", "BaTiO₃ ends, before relaxing and in one cell of its face, in O, BaTiO at 1.4 Å, O₂ at 2.8 Å (the cut goes through a plane of O₂, and leaves it partly filled, with O)"], "other_endings": [], "bonding": "shortest distance across 1.97 Å (O–Ga, the film's atom first); contacts within 1.17 times their covalent radii and 0.7 Å of both atoms' shortest: O–Ga 4.8 per nm² at 1.97 Å, Ba–P 4.8 per nm² at 3.17 Å", "structure": {"cell_A": [[3.843, 0.0, 0.0], [0.0, 5.434, 0.0], [0.0, 0.0, 53.76]], "symbols": "Ga P Ga P Ga P Ga P Ga P Ga P Ga P Ga P Ga P Ga P O Ba Ti O O O Ba Ti O O O Ba Ti O O O Ba Ti O O O Ba Ti O O O Ba Ti O O O Ba Ti O O", "substrate_atoms": 20, "positions_from_the_learned_potential_A": [[1.92, 2.34, 7.94], [3.84, 1.2, 7.34], [3.84, 0.0, 9.39], [1.92, 4.08, 9.48], [1.92, 2.7, 11.41], [3.84, 1.34, 11.37], [0.0, 0.0, 13.3], [1.92, 4.08, 13.3], [1.92, 2.72, 15.23], [0.0, 1.36, 15.23], [0.0, 0.0, 17.15], [1.92, 4.08, 17.15], [1.92, 2.72, 19.07], [0.0, 1.36, 19.07], [3.84, 5.43, 21.01], [1.92, 4.07, 20.97], [1.92, 2.72, 22.91], [0.0, 1.37, 22.9], [0.0, 5.3, 24.73], [1.92, 3.97, 24.85], [0.01, 0.95, 46.42], [1.93, 2.3, 45.38], [0.0, 5.21, 45.12], [1.93, 4.85, 45.25], [0.01, 0.91, 43.72], [0.01, 3.58, 43.77], [1.93, 5.04, 42.27], [0.0, 2.41, 42.32], [1.93, 2.26, 42.31], [0.01, 3.62, 40.87], [0.01, 0.9, 40.84], [1.93, 2.34, 39.41], [0.01, 5.12, 39.41], [1.93, 4.99, 39.41], [0.01, 0.9, 37.98], [0.01, 3.62, 37.95], [1.93, 5.05, 36.51], [0.01, 2.4, 36.51], [1.93, 2.28, 36.51], [0.01, 3.62, 35.08], [0.01, 0.9, 35.05], [1.93, 2.34, 33.62], [0.01, 5.12, 33.62], [1.93, 4.99, 33.61], [0.01, 0.93, 32.17], [0.01, 3.65, 32.1], [1.93, 5.03, 30.76], [3.84, 2.38, 30.73], [1.93, 2.27, 30.71], [0.01, 3.55, 29.21], [0.01, 0.92, 29.27], [1.93, 2.25, 27.56], [0.01, 5.11, 28.0], [1.93, 4.88, 27.92], [0.01, 0.74, 26.46]], "relaxed_positions_A": [[1.92, 2.34, 7.94], [3.84, 1.2, 7.34], [3.84, 0.0, 9.39], [1.92, 4.08, 9.48], [1.92, 2.7, 11.41], [3.84, 1.34, 11.37], [0.0, 0.0, 13.3], [1.92, 4.08, 13.3], [1.92, 2.72, 15.23], [0.0, 1.36, 15.23], [0.0, 0.0, 17.15], [1.92, 4.08, 17.15], [1.92, 2.72, 19.07], [0.0, 1.36, 19.07], [3.84, 5.43, 21.0], [1.92, 4.07, 20.98], [1.92, 2.73, 22.92], [0.0, 1.37, 22.92], [0.0, 5.31, 24.72], [1.92, 3.98, 24.88], [0.01, 0.95, 46.42], [1.93, 2.29, 45.38], [0.0, 5.21, 45.11], [1.93, 4.85, 45.24], [0.01, 0.91, 43.72], [0.01, 3.57, 43.77], [1.93, 5.04, 42.27], [0.0, 2.4, 42.32], [1.93, 2.26, 42.3], [0.01, 3.62, 40.87], [0.01, 0.9, 40.84], [1.93, 2.34, 39.41], [0.01, 5.12, 39.41], [1.93, 4.99, 39.41], [0.01, 0.9, 37.97], [0.01, 3.62, 37.94], [1.93, 5.05, 36.51], [0.01, 2.4, 36.51], [1.93, 2.27, 36.51], [0.01, 3.62, 35.08], [0.01, 0.9, 35.05], [1.93, 2.34, 33.61], [0.01, 5.12, 33.61], [1.93, 4.99, 33.61], [0.01, 0.92, 32.19], [0.01, 3.65, 32.12], [1.93, 5.04, 30.75], [3.85, 2.39, 30.71], [1.93, 2.27, 30.73], [0.01, 3.55, 29.22], [0.01, 0.92, 29.28], [1.93, 2.27, 27.54], [0.01, 5.13, 27.99], [1.93, 4.9, 27.96], [0.01, 0.77, 26.48]], "largest_force_eV_per_A": 0.018}, "notes_on_the_results": {"warnings": ["In the slab of BaTiO₃, the elements' potentials have shifted from the bulk's by amounts that differ by 0.35 eV, and their mean places its edges.", "BaTiO₃'s bare levels, and so the dipole, are those of its partly filled plane, and may be far from a real surface's. So may the line-up, where the crystals hardly bond.", "In r²SCAN's narrower gaps the two crystals' bands overlap, so charge that passes between them may make the offsets too small."]}, "run_times": ["structure search with the learned potential PET-MAD and D3 (55 atoms): 210 s on 16 vCPUs (AMD EPYC).", "r²SCAN+rVV10 potentials and edges of a bulk crystal in our DFT code, 2 runs (2 to 5 atoms): 3 to 17 s each on 16 vCPUs (AMD EPYC, Intel Xeon).", "HSE06 band edges of a bulk crystal in our DFT code, 2 runs (2 to 5 atoms): 8 to 19 s each on 16 vCPUs (Intel Xeon).", "r²SCAN+rVV10 relaxation of a slab in our DFT code, 3 runs (20 to 55 atoms): 16 to 105 s each on 16 vCPUs (AMD EPYC).", "r²SCAN+rVV10 single point of a slab in our DFT code, 3 runs (20 to 55 atoms): 14 to 100 s each on 16 vCPUs (AMD EPYC, Intel Xeon)."]}